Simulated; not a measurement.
{"material": "F-43m CdSe(110) on P4₂/nmc ZrO₂(100)", "family": "junctions of semiconductors and insulators", "design": {"substrate": "ZrO2 P4_2/nmc", "film": "CdSe F-43m", "fit": 1}, "method": "One abrupt interface between two stoichiometric slabs in vacuum, at 0 K, with the film strained to the substrate. Indices are on the axes of each space group's standard setting. Each crystal was relaxed beforehand in r²SCAN+rVV10 in VASP. The learned potential PET-MAD ranked its faces and endings, and with D3 chose the arrangement, and but for magnetic metals and some other magnets set the film's thinning and inner displacements and each slab's far face, which DFT holds as they are. r²SCAN+rVV10 in our DFT code (PAW, 480 eV, dipole correction) relaxed up to 6 Å on each side of the interface, and the same atoms of each slab alone, for up to three pairs of endings. The values are those of the pair with the highest work of separation less the cost of its two cuts, which is the potential's less what the bare slabs gain in DFT. Band edges are those of the unstrained bulk crystals in HSE06, plus any spin–orbit shift from r²SCAN in VASP, lined up by the atoms' potentials in each slab's middle, and followed to the interface along any field there.", "check_against_measurements": {"summary": "The valence offsets were compared with published measurements on 103 pairs, whatever face was measured, and the conduction offsets on 40, many of them derived from measured gaps. They were 0.91 and 0.93 eV off (root mean square). Half of the valence offsets were within 0.38 eV, but 19 missed by over 1 eV, and the worst by 3.9 eV. Sorted afterwards, those with a face that is said to be made neutral by a partly filled plane, or with a warning of a field, did no better than predicting no change, and those with a gap of over 6 eV were about 1.2 eV off. The work and the dipole are unchecked. About a fifth of the library was added after this comparison: most of its magnets, ordered alloys and semimetals, every crystal of over 24 atoms, and those with Pr, Nd or a noble gas.", "properties": {"valence offset": {"bar": "missed, with a mean error in a change of 0.92 eV, against a bar of 0.35 and 1.76 for predicting no change", "least_change_taken_as_resolved": "0.95 eV"}, "conduction offset": {"bar": "missed, with a mean error in a change of 0.70 eV, against a bar of 0.35 and 1.42 for predicting no change", "least_change_taken_as_resolved": "0.95 eV"}}}, "known_limit": "Our DFT code often warns that a k-mesh, which is shifted off Γ, lacks the crystal's symmetry. For 107 bulk crystals with that warning, the HSE06 gaps were within 0.1 eV of VASP's. Its effect on the slabs is untested.", "warnings": ["Nothing tests how far the two crystals would react in time, or whether this interface could be grown. Other faces, endings or oxygen contents can give very different values."], "caution": "Some of these results are doubtful; see the notes after them.", "substrate": {"formula": "ZrO2", "space_group": "P4_2/nmc", "lattice_lengths_A": [3.596, 3.596, 5.201], "face": "(100)", "cells_in_the_ending": 1, "outer_planes_before_relaxing": "ZrO₂, ZrO₂ at 1.8 Å", "on_the_relaxed_bare_face": "each element's outermost atom lies at a depth of 0.0 Å for O and 0.3 Å for Zr", "hse06_gap_eV": 5.69, "r2scan_rvv10_gap_without_spin_orbit_coupling_eV": 4.58, "spin_orbit_coupling_included": true, "bare_ionisation_energy_eV": 7.11, "bare_electron_affinity_eV": 1.42}, "film": {"formula": "CdSe", "space_group": "F-43m", "lattice_lengths_A": [6.111, 6.111, 6.111], "face": "(110)", "cells_in_the_ending": 1, "outer_planes_before_relaxing": "CdSe, CdSe at 2.2 Å", "on_the_relaxed_bare_face": "each element's outermost atom lies at a depth of 0.0 Å for Se and 0.7 Å for Cd", "note": "The lattice lengths are the unstrained crystal's, and the bare levels the strained film's.", "hse06_gap_eV": 1.39, "r2scan_rvv10_gap_without_spin_orbit_coupling_eV": 1.01, "spin_orbit_coupling_included": true, "bare_ionisation_energy_eV": 6.17, "bare_electron_affinity_eV": 4.78}, "fit": "2 cells of CdSe(110) on 3 of ZrO₂(100), with [001] along [011], in 56.1 Å² and 143 atoms; the film is strained by +4.2% and +1.9% in the plane and −2.8% along its normal", "values": {"valence_offset_eV": 2.49, "conduction_offset_eV": -1.81, "work_of_separation_J_per_m2": 0.7, "shortest_distance_across_A": 2.25, "interface_dipole_eV": 1.55, "alignment": "straddling (type I), with the lower conduction edge in CdSe and the higher valence edge in CdSe"}, "standard_errors": {}, "definitions": {"valence_offset_eV": "The film's valence edge less the substrate's.", "conduction_offset_eV": "The film's conduction edge less the substrate's.", "work_of_separation_J_per_m2": "The energy to part the interface into two relaxed slabs, with the film still strained.", "shortest_distance_across_A": "The shortest distance between an atom of the substrate and one of the film.", "interface_dipole_eV": "How far joining raises the film's levels against the substrate's, from where a common vacuum level puts them."}, "search": ["the learned potential PET-MAD, with D3's dispersion, relaxed 32 placings, and has a work of separation of 0.75 J/m² for this one", "ZrO₂ ends, before relaxing and in one cell of its face, in ZrO₂, ZrO₂ at 1.8 Å", "CdSe ends, before relaxing and in one cell of its face, in CdSe, CdSe at 2.2 Å"], "other_endings": [], "bonding": "shortest distance across 2.25 Å (Cd–O, the film's atom first); contacts within 1.17 times their covalent radii and 0.7 Å of both atoms' shortest: Cd–O 5.3 per nm² at 2.25–2.32 Å, Se–Zr 3.6 per nm² at 2.76–2.79 Å", "structure": {"cell_A": [[3.596, 5.201, 0.0], [-7.192, 5.201, 0.0], [0.0, 0.0, 56.0]], "symbols": "Zr O O Zr O O Zr O O Zr O O Zr O O Zr O O Zr O O Zr O O Zr O O Zr O O Zr O O Zr O O Zr O O Zr O O Zr O O Zr O O Zr O O Zr O O Zr O O Zr O O Zr O O Zr O O Zr O O Zr O O Zr O O Zr O O Zr O O Zr O O Zr O O Zr O O Zr O O Zr O O Zr O O Cd Se Cd Se Cd Se Cd Se Cd Se Cd Se Cd Se Cd Se Cd Se Cd Se Cd Se Cd Se Cd Se Cd Se Cd Se Cd Se Cd Se Cd Se Cd Se Cd Se Cd Se Cd Se", "substrate_atoms": 99, "positions_from_the_learned_potential_A": [[-3.6, 7.31, 7.78], [-1.8, 6.18, 7.44], [-1.8, 8.63, 7.49], [-1.8, 4.76, 9.04], [-3.59, 5.95, 9.3], [-3.6, 8.59, 9.33], [-3.59, 7.75, 11.27], [-1.8, 6.8, 11.26], [-5.4, 4.19, 11.11], [-1.8, 5.2, 12.95], [-3.6, 6.24, 12.95], [-3.6, 8.84, 12.95], [-3.6, 7.8, 14.75], [-1.8, 6.76, 14.75], [-5.39, 4.16, 14.75], [-1.8, 5.2, 16.55], [-3.6, 6.24, 16.55], [-3.6, 8.84, 16.55], [-3.6, 7.8, 18.34], [-1.8, 6.76, 18.34], [-5.39, 4.16, 18.34], [-1.8, 5.2, 20.14], [-3.6, 6.24, 20.14], [-3.6, 8.84, 20.14], [-3.6, 7.75, 21.84], [-1.8, 6.79, 21.83], [-5.34, 4.17, 21.95], [-1.77, 4.98, 23.9], [-3.52, 6.17, 23.78], [-3.63, 8.77, 23.63], [-3.62, 7.66, 25.3], [-1.78, 6.47, 25.78], [-1.99, 9.01, 25.51], [-0.0, 2.11, 7.78], [-5.39, 6.18, 7.44], [1.8, 3.43, 7.49], [-5.39, 4.76, 9.04], [0.0, 0.75, 9.3], [-0.0, 3.39, 9.33], [0.0, 2.55, 11.27], [-5.39, 6.8, 11.26], [1.8, 4.19, 11.11], [-5.39, 5.2, 12.95], [0.0, 1.04, 12.95], [0.0, 3.64, 12.95], [0.0, 2.6, 14.75], [-5.39, 6.76, 14.75], [1.8, 4.16, 14.75], [-5.39, 5.2, 16.55], [0.0, 1.04, 16.55], [0.0, 3.64, 16.55], [0.0, 2.6, 18.34], [-5.39, 6.76, 18.34], [1.8, 4.16, 18.34], [-5.39, 5.2, 20.14], [0.0, 1.04, 20.14], [0.0, 3.64, 20.14], [0.01, 2.58, 21.87], [-5.4, 6.75, 21.96], [1.76, 4.19, 21.93], [-5.38, 5.04, 23.85], [0.0, 0.91, 23.83], [0.03, 3.54, 23.72], [-0.0, 2.3, 25.4], [-5.3, 6.43, 25.55], [1.85, 3.72, 25.54], [-0.0, 7.31, 7.78], [1.8, 6.18, 7.44], [-1.8, 3.43, 7.49], [1.8, 4.76, 9.04], [0.0, 5.95, 9.3], [-3.6, 3.39, 9.33], [0.0, 7.75, 11.27], [-1.8, 1.6, 11.26], [-1.8, 4.19, 11.11], [1.8, 5.2, 12.95], [0.0, 6.24, 12.95], [-3.6, 3.64, 12.95], [-3.6, 2.6, 14.75], [-1.8, 1.56, 14.75], [-1.8, 4.16, 14.75], [1.8, 5.2, 16.55], [0.0, 6.24, 16.55], [-3.6, 3.64, 16.55], [-3.6, 2.6, 18.34], [-1.8, 1.56, 18.34], [-1.8, 4.16, 18.34], [1.8, 5.2, 20.14], [0.0, 6.24, 20.14], [-3.6, 3.64, 20.14], [0.0, 7.77, 21.88], [-1.79, 1.59, 21.93], [-1.82, 4.18, 21.98], [1.76, 4.98, 23.92], [-0.09, 6.14, 23.75], [-3.59, 3.57, 23.8], [-0.01, 7.58, 25.43], [1.7, 6.5, 25.46], [-1.62, 3.8, 25.59], [-5.09, 5.97, 47.87], [-3.98, 3.72, 48.56], [-1.25, 7.65, 46.43], [-3.92, 7.72, 46.31], [-4.84, 6.35, 44.18], [-3.93, 3.81, 44.26], [-1.22, 7.68, 42.13], [-3.9, 7.74, 42.13], [-4.81, 6.38, 40.03], [-3.9, 3.84, 40.03], [-1.22, 7.68, 37.93], [-3.9, 7.74, 37.93], [-4.81, 6.38, 35.83], [-3.9, 3.84, 35.83], [-1.22, 7.68, 33.73], [-3.9, 7.74, 33.73], [-4.82, 6.6, 31.47], [-3.85, 4.05, 31.83], [-1.37, 7.7, 30.08], [-3.84, 7.74, 29.21], [-5.48, 5.21, 27.5], [-3.63, 3.5, 27.98], [-1.49, 3.37, 47.87], [-0.39, 1.12, 48.56], [2.35, 5.05, 46.43], [-0.33, 5.12, 46.31], [-1.24, 3.75, 44.18], [-0.33, 1.21, 44.26], [2.38, 5.08, 42.13], [-0.3, 5.14, 42.13], [-1.22, 3.78, 40.03], [-0.3, 1.24, 40.03], [2.38, 5.08, 37.93], [-0.3, 5.14, 37.93], [-1.22, 3.78, 35.83], [-0.3, 1.24, 35.83], [2.38, 5.08, 33.73], [-0.3, 5.14, 33.73], [-1.21, 3.67, 31.63], [-0.29, 1.19, 31.65], [2.39, 5.04, 29.44], [-0.26, 5.28, 29.71], [-1.5, 4.96, 27.49], [-0.04, 1.78, 28.1]], "relaxed_positions_A": [[-3.6, 7.31, 7.78], [-1.8, 6.18, 7.44], [-1.8, 8.63, 7.49], [-1.8, 4.76, 9.04], [-3.59, 5.95, 9.3], [-3.6, 8.59, 9.33], [-3.59, 7.75, 11.27], [-1.8, 6.8, 11.26], [-5.4, 4.19, 11.11], [-1.8, 5.2, 12.95], [-3.6, 6.24, 12.95], [-3.6, 8.84, 12.95], [-3.6, 7.8, 14.75], [-1.8, 6.76, 14.75], [-5.39, 4.16, 14.75], [-1.8, 5.2, 16.55], [-3.6, 6.24, 16.55], [-3.6, 8.84, 16.55], [-3.6, 7.8, 18.34], [-1.8, 6.76, 18.34], [-5.39, 4.16, 18.34], [-1.8, 5.2, 20.14], [-3.6, 6.24, 20.14], [-3.6, 8.84, 20.14], [-3.59, 7.75, 21.85], [-1.8, 6.81, 21.81], [-5.33, 4.18, 21.96], [-1.76, 4.97, 23.92], [-3.51, 6.19, 23.76], [-3.63, 8.8, 23.64], [-3.61, 7.66, 25.29], [-1.79, 6.45, 25.78], [-1.95, 8.99, 25.5], [-0.0, 2.11, 7.78], [-5.39, 6.18, 7.44], [1.8, 3.43, 7.49], [-5.39, 4.76, 9.04], [0.0, 0.75, 9.3], [-0.0, 3.39, 9.33], [0.0, 2.55, 11.27], [-5.39, 6.8, 11.26], [1.8, 4.19, 11.11], [-5.39, 5.2, 12.95], [0.0, 1.04, 12.95], [0.0, 3.64, 12.95], [0.0, 2.6, 14.75], [-5.39, 6.76, 14.75], [1.8, 4.16, 14.75], [-5.39, 5.2, 16.55], [0.0, 1.04, 16.55], [0.0, 3.64, 16.55], [0.0, 2.6, 18.34], [-5.39, 6.76, 18.34], [1.8, 4.16, 18.34], [-5.39, 5.2, 20.14], [0.0, 1.04, 20.14], [0.0, 3.64, 20.14], [0.01, 2.58, 21.88], [-5.4, 6.76, 21.94], [1.76, 4.18, 21.93], [-5.38, 5.03, 23.87], [0.02, 0.93, 23.82], [0.01, 3.56, 23.72], [-0.0, 2.31, 25.4], [-5.29, 6.41, 25.56], [1.85, 3.72, 25.53], [-0.0, 7.31, 7.78], [1.8, 6.18, 7.44], [-1.8, 3.43, 7.49], [1.8, 4.76, 9.04], [0.0, 5.95, 9.3], [-3.6, 3.39, 9.33], [0.0, 7.75, 11.27], [-1.8, 1.6, 11.26], [-1.8, 4.19, 11.11], [1.8, 5.2, 12.95], [0.0, 6.24, 12.95], [-3.6, 3.64, 12.95], [-3.6, 2.6, 14.75], [-1.8, 1.56, 14.75], [-1.8, 4.16, 14.75], [1.8, 5.2, 16.55], [0.0, 6.24, 16.55], [-3.6, 3.64, 16.55], [-3.6, 2.6, 18.34], [-1.8, 1.56, 18.34], [-1.8, 4.16, 18.34], [1.8, 5.2, 20.14], [0.0, 6.24, 20.14], [-3.6, 3.64, 20.14], [0.0, 7.77, 21.89], [-1.79, 1.59, 21.93], [-1.82, 4.19, 21.98], [1.76, 4.99, 23.92], [-0.1, 6.16, 23.74], [-3.57, 3.58, 23.81], [-0.03, 7.58, 25.43], [1.7, 6.5, 25.44], [-1.61, 3.79, 25.61], [-5.11, 5.95, 47.92], [-4.01, 3.69, 48.61], [-1.28, 7.63, 46.48], [-3.95, 7.69, 46.36], [-4.87, 6.33, 44.23], [-3.95, 3.79, 44.31], [-1.24, 7.65, 42.18], [-3.92, 7.71, 42.18], [-4.84, 6.35, 40.08], [-3.92, 3.81, 40.08], [-1.24, 7.65, 37.98], [-3.92, 7.71, 37.98], [-4.84, 6.35, 35.88], [-3.92, 3.81, 35.88], [-1.24, 7.65, 33.78], [-3.92, 7.71, 33.78], [-4.84, 6.55, 31.54], [-3.87, 4.02, 31.87], [-1.37, 7.67, 30.11], [-3.86, 7.69, 29.29], [-5.43, 5.26, 27.57], [-3.65, 3.47, 28.0], [-1.52, 3.35, 47.92], [-0.41, 1.09, 48.61], [2.32, 5.02, 46.48], [-0.36, 5.09, 46.36], [-1.27, 3.72, 44.23], [-0.36, 1.18, 44.31], [2.35, 5.05, 42.18], [-0.33, 5.11, 42.18], [-1.24, 3.75, 40.08], [-0.33, 1.21, 40.08], [2.35, 5.05, 37.98], [-0.33, 5.11, 37.98], [-1.24, 3.75, 35.88], [-0.33, 1.21, 35.88], [2.35, 5.05, 33.78], [-0.33, 5.11, 33.78], [-1.23, 3.65, 31.69], [-0.31, 1.16, 31.69], [2.38, 5.01, 29.5], [-0.27, 5.25, 29.75], [-1.54, 4.95, 27.54], [-0.08, 1.74, 28.1]], "largest_force_eV_per_A": 0.053}, "notes_on_the_results": {"warnings": ["The joined cell has rearranged, moving an atom of Cd in CdSe by 1.2 Å, and another search could end elsewhere."]}, "run_times": ["structure search with the learned potential PET-MAD and D3 (143 atoms): 452 s on 16 vCPUs (AMD EPYC).", "r²SCAN+rVV10 potentials and edges of a bulk crystal in our DFT code, 2 runs (2 to 6 atoms): 4 to 6 s each on 16 vCPUs (AMD EPYC, Intel Xeon).", "HSE06 band edges of a bulk crystal in our DFT code, 2 runs (2 to 6 atoms): 6 to 11 s each on 16 vCPUs (AMD EPYC, Intel Xeon).", "r²SCAN+rVV10 relaxation of a slab in our DFT code, 3 runs (44 to 143 atoms): 68 to 1,005 s each on 16 vCPUs (AMD EPYC, Intel Xeon).", "r²SCAN+rVV10 single point of a slab in our DFT code, 3 runs (44 to 143 atoms): 58 to 491 s each on 16 vCPUs (AMD EPYC, Intel Xeon)."]}